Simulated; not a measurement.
{"reaction": "TiF4 + PH3 → Ti(PH2)F3 + HF", "what": "Protolysis in the gas: the PH2 of PH3 takes the place of F on Ti, and that leaves with its H.", "about": "One reaction of two uncharged molecules in the gas. The first is a precursor for atomic layer or chemical vapour deposition, a fragment of one or the product of its earlier exchanges, and the other a co-reactant, etchant, by-product or radical that it may meet. Such reactions run where doses overlap, and are only analogues of those on a surface. The reaction was listed by rule, so the same pair may react faster in another way, and its molecules may never have been made. Each is taken as a monomer, though some, such as BH3 and many of Al's, dimerise. Formulas show which atoms are joined, and no multiple bonds.", "method": {"program": "PySCF 2.15.1, in Gaussian basis sets with density fitting. Elements beyond Kr have scalar-relativistic core potentials, and lighter ones no relativity.", "search": "The learned potential OrbMol-v2 searched each molecule's shapes, conformers and spins. It sought the path from random guesses with the bonds half made, and by drawing the free molecules together, and followed each saddle down on both sides. Isomers of one complex are taken to interconvert freely.", "structures": "The lowest few forms of each molecule and the lowest path's saddles were relaxed in ωB97X-D3(BJ), in def2-TZVP with def2-SVP on C and H. So were that path's intermediates, and the reactants' complex and the deepest one where the potential binds them by over 34 kJ/mol, in one whole spin. That functional also gave the harmonic vibrations (by finite differences), the dipoles, the Mayer bond orders and the Hirshfeld charges, whose free atoms are spherical, spin-restricted Hartree–Fock ones.", "energies": "Single points on those structures in def2-TZVPD, with no counterpoise correction. ωB97M-V is the main method, and each molecule has the spin that is lowest in it. Open shells are unrestricted, and so is a singlet saddle, pair's complex or molecule with a partly filled d shell, where ωB97X-D3(BJ) finds that lower. Those states were tested for stability only in that functional, from which the others start. The d⁰ molecules of Cr, Ru and Os were tested too, unless a doubt says otherwise, but are taken as open shells only where all four functionals prefer that by 8 kJ/mol or more, since exact exchange favours it. Other singlet molecules are restricted and untested. r²SCAN has no exact exchange, and usually puts barriers too low. Spin–orbit coupling is left out, but for the levels of free O, OH and halogen atoms, which are from separate first-order PBE0 runs in our DFT code.", "CCSD(T)": "On restricted Hartree–Fock orbitals with a frozen core, in def2-TZVPP, plus MP2's change on going to def2-QZVPP. It isn't extrapolated to a complete basis. Transition metals' outer s and p shells, and the d shells of Ga to Br and In to I, are correlated in these valence bases with no counterpoise correction, which overbinds their saddles and complexes (by up to 26 kJ/mol, or 39%, in a few tests in MP2).", "thermal_terms": "Ideal gases at 1 bar, of rigid rotors with unscaled harmonic vibrations, each in one conformer. The entropy of modes under about 100 cm⁻¹ is damped by Grimme's formula. All the methods share these terms.", "rates": "Transition-state theory from the free reactants over each saddle, with Eckart's tunnelling. That is in series with their meeting, as hard spheres 5 Å across, and with the products' parting, by detailed balance with such a meeting (or for a single product, with its falling apart at kT/h). They're forward rates, in the limit of high pressure, with any complex in a steady state. An error of 10 kJ/mol changes one eightfold at 300 °C. The shared entropies' error can be tenfold too, and isn't in the spread."}, "known_errors": ["Against measurements on small molecules, ωB97M-V missed three of our five marks. Its reaction enthalpies are off by 7 kJ/mol on average (8%) in 27 cases with no transition metal, which passed, and by 20 (24%) in 14 with one, which missed. Its 16 rates of abstraction are off threefold on average, which passed. Its 12 other rates are off twentyfold, and their changes between like cases by 106%, which missed. The worst are its only two of transition metals: Ti(NMe2)4 with NH3 is ten million times too slow, for no known reason, and Fe(CO)4 with H2, which changes spin, 20,000 times too fast. Its 20 activation energies are off by 7 kJ/mol (42%), which missed. In that order CCSD(T), which lacks that Ti case, is off by 6%, 16%, elevenfold, eightfold and 21%. Four more cases have no calculated rate. Nearly all the rates are of silanes and germanes, and none is of Mo, W, Ru, Rh or Ir, nor of an exchange between centres, a silylation, an addition to an oxo or a transfer of O.", "In 47 random cases with a rate, most of them small, a separate search from other random starts gave one over ten times higher in 1 (2%), by 300,000 times, and over ten times lower in 2.", "DFT refines only the potential's lowest saddle for a stage, unless that fails. "], "molecules": {"TiF4": {"spin": "singlet", "reacting_bonds": ["Ti–F 1.74 Å, order 0.98"], "dipole_D": 0.0, "symmetry_number": 12}, "PH3": {"spin": "singlet", "reacting_bonds": ["H–P 1.42 Å, order 0.98"], "dipole_D": 0.72, "symmetry_number": 3}, "Ti(PH2)F3": {"spin": "singlet", "reacting_bonds": ["Ti–P 2.41 Å, order 1.09"], "dipole_D": 0.83, "symmetry_number": 1}, "HF": {"spin": "singlet", "reacting_bonds": ["H–F 0.93 Å, order 0.97"], "dipole_D": 1.9, "symmetry_number": 1}}, "reaction_enthalpy_at_298_K_kJ_mol": {"ωB97M-V": 149.1, "PW6B95-D3(BJ)": 143.6, "PBE0-D3(BJ)": 139.3, "r²SCAN-D4": 152.5, "CCSD(T)": 142.0, "range": "13.2 kJ/mol, 9% of their mean size", "signs": "agree"}, "of_which_zero_point_kJ_mol": -1.0, "reaction_entropy_at_298_K_J_mol_K": 20.6, "ωB97M-V_reaction_free_energy_at_1_bar_kJ_mol": {"100 °C": 141.5, "200 °C": 139.4, "300 °C": 137.0, "400 °C": 134.5}, "paths": [{"whole_spin": "singlet", "tries": 192, "path": "The lowest found. A lower one may exist.", "stages": [{"saddle_between": "the reactants' complex and the products' complex, by descents in DFT", "imaginary_mode_cm-1": "813i", "enthalpy_over_the_free_reactants_at_298_K_kJ_mol": {"ωB97M-V": 164.6, "PW6B95-D3(BJ)": 157.9, "PBE0-D3(BJ)": 146.5, "r²SCAN-D4": 140.5, "CCSD(T)": 161.7, "range": "24.1 kJ/mol, 16% of their mean size", "signs": "agree"}, "of_which_zero_point_kJ_mol": -1.9, "entropy_at_298_K_J_mol_K": -136.1, "parting": ["Ti–F 2.04 Å, order 0.46", "H–P 1.70 Å, order 0.42"], "forming": ["Ti–P 2.66 Å, order 0.74", "H–F 1.15 Å, order 0.44"], "charge_on_the_first_reactants_atoms_e": -0.15, "structure_Å": "Ti 0.00 0.00 0.00; F 0.46 1.24 1.14; F -1.64 -0.33 0.54; F 0.72 -1.57 0.22; F 1.52 0.54 -1.24; P -1.06 0.67 -2.35; H -1.63 -0.59 -2.07; H -1.82 1.42 -1.42; H 0.58 0.67 -1.89"}]}], "rates": {"°C": [100, 200, 300, 400], "log10_rate_constant_cm3_per_molecule_and_s": {"ωB97M-V": [-36.4, -31.4, -28.1, -25.8], "PW6B95-D3(BJ)": [-35.5, -30.7, -27.5, -25.3], "PBE0-D3(BJ)": [-33.9, -29.4, -26.5, -24.4], "r²SCAN-D4": [-33.2, -28.9, -26.0, -24.0], "CCSD(T)": [-36.0, -31.1, -27.9, -25.6], "range": [3.2, 2.5, 2.1, 1.8]}, "ωB97M-V_log10_chance_per_collision": [-27.0, -22.1, -18.9, -16.5], "ωB97M-V_limited_at_300_°C_by": "a saddle", "ωB97M-V_tunnelling_factor_at_the_highest_saddle": [1.5, 1.3, 1.2, 1.1]}, "run_times": ["search over shapes, conformers and spins, with the learned potential OrbMol-v2, 4 runs (2 to 7 atoms): 12 to 20 s each on 4 vCPUs (AMD EPYC, Intel Xeon).", "ωB97X-D3(BJ) relaxations and vibrations, and single points in four functionals, in PySCF, 2 runs (5 to 7 atoms): 105 to 284 s each on 8 vCPUs (AMD EPYC).", "ωB97X-D3(BJ) relaxations and vibrations, and single points in four functionals, in PySCF, 2 runs (2 to 4 atoms): 10 to 21 s each on 4 vCPUs (AMD EPYC).", "search for a reaction's path, with the learned potential OrbMol-v2, 2 runs (9 atoms): 154 to 270 s each on 16 vCPUs (AMD EPYC).", "ωB97X-D3(BJ) saddle search and vibrations, and single points in four functionals, in PySCF (9 atoms): 1,079 s on 8 vCPUs (AMD EPYC).", "CCSD(T) in a triple-zeta basis, and MP2 in that and a quadruple-zeta one, in PySCF (9 atoms): 953 s on 16 vCPUs (AMD EPYC).", "CCSD(T) in a triple-zeta basis, and MP2 in that and a quadruple-zeta one, in PySCF, 2 runs (5 to 7 atoms): 162 to 422 s each on 8 vCPUs (AMD EPYC).", "CCSD(T) in a triple-zeta basis, and MP2 in that and a quadruple-zeta one, in PySCF, 2 runs (2 to 4 atoms): 4 to 7 s each on 4 vCPUs (AMD EPYC)."]}